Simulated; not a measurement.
{"title": "Diffusion of O through Re, as an interstitial", "series": ["Light impurities in Re, between the sites", "O in elemental metals, between the sites"], "method": "Plane-wave PAW DFT in VASP 6.6.1, in a neutral periodic cell of the ideal crystal, of fixed size, with no spin–orbit coupling. The supercells have no spin, though PBEsol tested the guest's main structures for a moment. The learned potentials PET-OMat-S 1.0 and PET-MAD-S 1.6 proposed structures and shaped the optimiser's steps, and give none of the values. r²SCAN relaxed them with quicker settings: a coarse 2×2×2 k-mesh, a smearing of 0.2 eV, a cutoff of 400 eV, and softer PAW datasets, some with fewer semicore shells. Those also gave the guest's force constants, by central differences with the host held still. Its final energies are single points at 500 eV, with the recommended or harder datasets, on a 5×5×5 mesh in the coarse mesh's density (Harris's energy), extrapolated from a smearing of 0.1 eV to none. For those each structure was given any symmetry that it had within 0.1 Å, and stretched to those datasets' lattice, which was relaxed at 800 eV. r²SCAN+rVV10, PBEsol and RPBE gave single points at those structures on the coarse mesh, stretched to each one's own lattice (for r²SCAN+rVV10 only to first order, by the pressure), and take r²SCAN's correction for the mesh and its force constants. Each relaxed its own gases and elements.", "search": "Between them the potentials found 5 forms and tried 71 paths. r²SCAN's runs on those that could matter numbered 8 for single points, 1 for relaxations and 2 for searches for saddles. Each new saddle that converged was followed down to its ends. Twenty random cases were searched again, harder and from another seed but with the same potentials. They gave no path that was over 0.02 eV (1%) lower. The guest may push out a host atom that stays near, but the crystal has no other defect. In a real film, grain boundaries are often much faster than the lattice.", "definitions": "A migration barrier is the highest saddle of the lowest path found on which the guest can travel without end in those directions, over its lowest form. Directions are on the conventional cell's three axes. The diffusivity is a lone interstitial's, from harmonic transition-state theory for each hop found, summed over the crystal's network of them. It counts only the guest's own vibrations, and leaves out the host's, tunnelling, recrossing, expansion, melting and changes of phase. The theory fails where a barrier is under a few kT, and an error of 0.1 eV is 0.75 decades at 400 °C. The activation energy and D₀ are those of the tangent to ln D against 1/kT. The permeability is the interstitials' steady flux times a film's thickness, with 1 bar of each named gas on one side and no guest on the other. It assumes a dilute solution, surfaces in equilibrium with the gases, and that no compound of the guest forms, so under a reactive gas it's only a coefficient, to be scaled down to the guest's real activity. A relaxation volume is the defect's swelling of the crystal at a fixed shape: the rise in the cell's pressure times its volume, over the bulk modulus for an even scaling of the perfect crystal. A free crystal's can differ much where the crystal is anisotropic or its atoms shift under pressure, and a small one even in sign. The strain energy is roughly what the even swelling would release, and hasn't been taken off.", "known_errors": "The main method was set against measurements of B, C, N or O in metals, few of which are the metals of chips: 17 activation energies were off by 11% on average (0.16 eV, at worst 0.59, and 8 too high), and their changes between hosts by 43%, with the right sign in 26 of the 27 large ones; 14 diffusivities were off by 1.3 decades on average (at worst 2.8, and 2 too high). That missed our marks for the diffusivities. Any other quantity here is unchecked. In tests, a still finer mesh moved barriers by up to 0.04 eV (3%) in eight cases, harder datasets at 600 eV by up to 0.01 eV (1%) in six, and a self-consistent density by as much in five. The fine mesh's own correction can be 0.2 eV (about 10%), so the path that the coarse one chose may not be quite the lowest. The cell's size wasn't tested. Relaxation volumes come from the coarse mesh, and were up to 12% off for five interstitials, and probably about 20% for copper's vacancy, though one doubtful test gave 50%. A hop that seemed to lie well under the highest had only one single point, which can miss its top.", "host": {"name": "Re", "structure": "hexagonal close-packed", "space_group": "P6_3/mmc (194)", "r²SCAN lattice constants, Å": [2.765, 2.765, 4.474], "r²SCAN bulk modulus, under a uniform stretch with no relaxation, GPa": 389, "supercell": "96 sites, about 11 Å or more from their images"}, "traps": "In r²SCAN, a vacancy binds this guest by 2.11 eV. Such traps lower the effective diffusivity, but not the steady permeation by interstitials.", "values": {"migration barrier along [0 0 1], eV": {"static": {"r²SCAN": 1.24, "r²SCAN+rVV10": 1.23, "PBEsol": 1.09, "RPBE": 1.07}, "with zero-point energies": {"r²SCAN": 1.2, "r²SCAN+rVV10": 1.2, "PBEsol": 1.05, "RPBE": 1.03}}, "migration barrier in all three dimensions, eV": {"static": {"r²SCAN": 1.53, "r²SCAN+rVV10": 1.54, "PBEsol": 1.51, "RPBE": 1.43}, "with zero-point energies": {"r²SCAN": 1.48, "r²SCAN+rVV10": 1.49, "PBEsol": 1.46, "RPBE": 1.38}}, "agreement": "r²SCAN, r²SCAN+rVV10, PBEsol and RPBE put the lowest static barrier from 1.07 to 1.24 eV, a spread of 14% of r²SCAN's value.", "diffusivity in the fastest direction": {"direction, in r²SCAN at 400 °C": "along [0 0 1]", "log₁₀ D, with D in m²/s": {"100 °C": {"r²SCAN": -23.0, "r²SCAN+rVV10": -22.9, "PBEsol": -20.9, "RPBE": -20.7}, "400 °C": {"r²SCAN": -15.6, "r²SCAN+rVV10": -15.5, "PBEsol": -14.5, "RPBE": -14.3}, "800 °C": {"r²SCAN": -12.2, "r²SCAN+rVV10": -12.1, "PBEsol": -11.4, "RPBE": -11.3}}, "activation energy at 400 °C, eV": {"r²SCAN": 1.23, "r²SCAN+rVV10": 1.22, "PBEsol": 1.08, "RPBE": 1.06}, "log₁₀ D₀ at 400 °C, with D₀ in m²/s": {"r²SCAN": -6.4, "r²SCAN+rVV10": -6.4, "PBEsol": -6.4, "RPBE": -6.4}}, "diffusivity in the slowest direction": {"direction, in r²SCAN at 400 °C": "within the (0 0 1) plane", "log₁₀ D, with D in m²/s": {"100 °C": {"r²SCAN": -26.6, "r²SCAN+rVV10": -26.6, "PBEsol": -26.2, "RPBE": -25.2}, "400 °C": {"r²SCAN": -17.5, "r²SCAN+rVV10": -17.5, "PBEsol": -17.3, "RPBE": -16.7}, "800 °C": {"r²SCAN": -13.2, "r²SCAN+rVV10": -13.2, "PBEsol": -13.1, "RPBE": -12.8}}, "activation energy at 400 °C, eV": {"r²SCAN": 1.52, "r²SCAN+rVV10": 1.52, "PBEsol": 1.49, "RPBE": 1.42}, "log₁₀ D₀ at 400 °C, with D₀ in m²/s": {"r²SCAN": -6.1, "r²SCAN+rVV10": -6.1, "PBEsol": -6.1, "RPBE": -6.1}}, "log₁₀ of the permeability in the fastest direction, in atoms m⁻¹ s⁻¹": {"under O₂": {"100 °C": {"r²SCAN": 0.1, "r²SCAN+rVV10": 1.1, "PBEsol": 1.2, "RPBE": -5.1}, "400 °C": {"r²SCAN": 7.9, "r²SCAN+rVV10": 8.4, "PBEsol": 8.5, "RPBE": 5.0}, "800 °C": {"r²SCAN": 11.6, "r²SCAN+rVV10": 11.9, "PBEsol": 11.9, "RPBE": 9.7}}, "under H₂O and H₂": {"100 °C": {"r²SCAN": -28.2, "r²SCAN+rVV10": -27.2, "PBEsol": -29.1, "RPBE": -31.9}, "400 °C": {"r²SCAN": -6.6, "r²SCAN+rVV10": -6.1, "PBEsol": -7.2, "RPBE": -8.7}, "800 °C": {"r²SCAN": 3.5, "r²SCAN+rVV10": 3.8, "PBEsol": 3.2, "RPBE": 2.2}}}}, "the lowest form, in r²SCAN": {"form": "The guest lies 1.52 Å from the nearest site, which is one of Re.", "guest's nearest atoms' distances, Å": {"Re": [1.93, 1.95, 1.95, 1.95]}, "guest's Bader charge, e": -1.12, "guest's Bader volume, Å³": 7.2, "quanta of the guest's vibrations, meV": [78, 78, 100], "relaxation volume, Å³": 10.0, "strain energy of the fixed cell, eV": 0.09, "atoms around the guest (x y z from it, Å)": "Re 0.00 0.00 -1.93; Re -1.51 0.87 0.89; Re 1.51 0.87 0.89; Re 0.00 -1.74 0.89; Re 0.00 0.00 3.02; Re 2.77 0.01 -1.53; Re -2.77 0.01 -1.53; Re -1.40 2.40 -1.53; Re 1.40 2.40 -1.53; Re 1.38 -2.41 -1.53; Re -1.38 -2.41 -1.53; Re 0.00 3.22 0.70; Re 2.79 -1.61 0.70; Re -2.79 -1.61 0.70"}, "the highest saddle for travel along [0 0 1], in r²SCAN": {"on a hop in which": "the guest moves 2.23 Å", "form": "The guest lies 1.6 Å from the nearest site, which is one of Re.", "guest's nearest atoms' distances, Å": {"Re": [1.9, 1.9, 1.9]}, "guest's Bader charge, e": -1.07, "guest's Bader volume, Å³": 7.2, "quanta of the guest's vibrations across the path, meV": [92, 92], "relaxation volume, Å³": 9.8, "strain energy of the fixed cell, eV": 0.08, "atoms around the guest (x y z from it, Å)": "Re 0.00 1.90 0.00; Re -1.64 -0.95 0.00; Re 1.64 -0.95 0.00; Re -1.41 0.81 2.24; Re 1.41 0.81 2.24; Re 0.00 -1.62 2.24; Re -1.41 0.81 -2.24; Re 1.41 0.81 -2.24; Re 0.00 -1.62 -2.24; Re -2.79 1.61 0.00; Re 2.79 1.61 0.00; Re 0.00 -3.22 0.00"}, "the highest saddle for travel in all three dimensions, in r²SCAN": {"on a hop in which": "the guest moves 1.64 Å", "form": "The guest lies 1.56 Å from the nearest site, which is one of Re.", "guest's nearest atoms' distances, Å": {"Re": [1.92, 1.92, 2.0, 2.39]}, "guest's Bader charge, e": -1.13, "guest's Bader volume, Å³": 7.5, "quanta of the guest's vibrations across the path, meV": [72, 85], "relaxation volume, Å³": 10.1, "strain energy of the fixed cell, eV": 0.09, "atoms around the guest (x y z from it, Å)": "Re -0.76 1.50 0.93; Re 0.92 -1.41 0.93; Re 0.78 0.45 -1.79; Re -1.98 -1.14 0.69; Re -2.01 0.51 -1.59; Re -0.56 -1.99 -1.59; Re 2.18 1.26 0.73; Re 0.81 0.47 2.98; Re -0.60 2.88 -1.56; Re 2.19 -1.96 -1.56"}, "path": {"about": "These hops can be repeated without end, with any steps between forms that differ by under 0.35 Å, which are taken to have no barrier and aren't listed. Energies here are r²SCAN's with the quicker settings, which can be 0.1 eV or more off, over form A, which is the lowest. A form with no energy wasn't fully relaxed in DFT, and its shape may be a learned potential's. A is in none of these hops, so the barrier includes their forms' height over it, and reaching them from A may cost more.", "forms": {"A": {"energy, eV": 0.0, "form": "The guest lies 1.52 Å from the nearest site, which is one of Re.", "guest's nearest atoms' distances, Å": {"Re": [1.93, 1.95, 1.95, 1.95]}}, "B": {"energy, eV": null, "form": "The guest lies 1.95 Å from the nearest site, which is one of Re.", "guest's nearest atoms' distances, Å": {"Re": [2.1, 2.1, 2.1, 2.1, 2.1, 2.11]}}}, "hops": [{"from": "B", "to": "B", "in which": "the guest moves 2.23 Å", "top, eV": 1.27}]}, "run_times": ["a perfect crystal, relaxed in r²SCAN in VASP, 3 runs (2 atoms): 370 to 616 s each on 32 vCPUs (AMD EPYC).", "a perfect crystal, relaxed in PBEsol in VASP, 2 runs (2 atoms): 94 to 211 s each on 32 vCPUs (AMD EPYC, Intel Xeon).", "a perfect crystal, relaxed in RPBE in VASP, 2 runs (2 atoms): 119 to 261 s each on 32 vCPUs (AMD EPYC).", "a perfect crystal, relaxed in r²SCAN+rVV10 in VASP, 2 runs (2 atoms): 210 to 785 s each on 32 vCPUs (AMD EPYC).", "a reference gas, relaxed in r²SCAN in VASP, with its vibrations, 3 runs (2 to 3 atoms): 197 to 478 s each on 16 vCPUs (AMD EPYC).", "a reference gas, relaxed in PBEsol in VASP, with its vibrations, 3 runs (2 to 3 atoms): 195 to 297 s each on 16 vCPUs (AMD EPYC, Intel Xeon).", "a reference gas, relaxed in RPBE in VASP, with its vibrations, 3 runs (2 to 3 atoms): 90 to 297 s each on 16 vCPUs (AMD EPYC, Intel Xeon).", "a reference gas, relaxed in r²SCAN+rVV10 in VASP, with its vibrations, 3 runs (2 to 3 atoms): 550 to 1,077 s each on 16 vCPUs (AMD EPYC).", "single points in r²SCAN and r²SCAN+rVV10 in VASP, with Bader charges by critic2, and r²SCAN's levels on the fine mesh, 4 runs (96 to 97 atoms): 6,146 to 10,357 s each on 32 vCPUs (AMD EPYC, Intel Xeon).", "a PBEsol single point in VASP, on the coarse mesh, 4 runs (96 to 97 atoms): 1,039 to 1,593 s each on 16 vCPUs (AMD EPYC, Intel Xeon).", "a RPBE single point in VASP, on the coarse mesh, 4 runs (96 to 97 atoms): 1,192 to 2,097 s each on 16 vCPUs (AMD EPYC, Intel Xeon).", "a search for forms and paths with the learned potential PET-OMat-S 1.0, which only proposes structures (97 atoms): 488 s on 8 vCPUs (AMD EPYC).", "a search for forms and paths with the learned potential PET-MAD-S 1.6, which only proposes structures (97 atoms): 741 s on 8 vCPUs (AMD EPYC).", "the choice of the next runs, with any further paths from the learned potential PET-OMat-S 1.0, 4 runs: 2 s each on 4 vCPUs (AMD EPYC, Intel Xeon).", "a r²SCAN single point in VASP, to screen a proposed structure, 8 runs (97 atoms): 1,384 to 5,154 s each on 16 vCPUs (AMD EPYC, Intel Xeon).", "a r²SCAN relaxation in VASP, with the guest's force constants (97 atoms): 5,219 s on 32 vCPUs (AMD EPYC).", "a r²SCAN search for a saddle in VASP, with the guest's force constants and a descent to its ends, 2 runs (97 atoms): 8,095 to 9,244 s each on 32 vCPUs (AMD EPYC).", "PBEsol single points in VASP, with and without spin, 2 runs (97 atoms): 2,859 to 3,527 s each on 16 vCPUs (AMD EPYC)."]}